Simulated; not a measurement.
{"reaction": "Co(tmeda)Cl2 + CH3 → Co(tmeda)Cl + CH3Cl", "what": "Abstraction in the gas: CH3 takes Cl from Co.", "abbreviations": {"tmeda": "tetramethylethylenediamine, C6H16N2"}, "about": "One reaction of two uncharged molecules in the gas. The first is a precursor for atomic layer or chemical vapour deposition, a fragment of one or the product of its earlier exchanges, and the other a co-reactant, etchant, by-product or radical that it may meet. Such reactions run where doses overlap, and are only analogues of those on a surface. The reaction was listed by rule, so the same pair may react faster in another way, and its molecules may never have been made. Each is taken as a monomer, though some, such as BH3 and many of Al's, dimerise. Formulas show which atoms are joined, and no multiple bonds.", "method": {"program": "PySCF 2.15.1, in Gaussian basis sets with density fitting. Elements beyond Kr have scalar-relativistic core potentials, and lighter ones no relativity.", "search": "The learned potential OrbMol-v2 searched each molecule's shapes, conformers and spins. It sought the path from random guesses with the bonds half made, and by drawing the free molecules together, and followed each saddle down on both sides. Isomers of one complex are taken to interconvert freely.", "structures": "The lowest few forms of each molecule and the lowest path's saddles were relaxed in ωB97X-D3(BJ), in def2-TZVP with def2-SVP on C and H. So were that path's intermediates, and the reactants' complex and the deepest one where the potential binds them by over 34 kJ/mol, in one whole spin. That functional also gave the harmonic vibrations (by finite differences), the dipoles, the Mayer bond orders and the Hirshfeld charges, whose free atoms are spherical, spin-restricted Hartree–Fock ones.", "energies": "Single points on those structures in def2-TZVPD, with no counterpoise correction. ωB97M-V is the main method, and each molecule has the spin that is lowest in it. Open shells are unrestricted, and so is a singlet saddle, pair's complex or molecule with a partly filled d shell, where ωB97X-D3(BJ) finds that lower. Those states were tested for stability only in that functional, from which the others start. The d⁰ molecules of Cr, Ru and Os were tested too, unless a doubt says otherwise, but are taken as open shells only where all four functionals prefer that by 8 kJ/mol or more, since exact exchange favours it. Other singlet molecules are restricted and untested. r²SCAN has no exact exchange, and usually puts barriers too low. Spin–orbit coupling is left out, but for the levels of free O, OH and halogen atoms, which are from separate first-order PBE0 runs in our DFT code.", "thermal_terms": "Ideal gases at 1 bar, of rigid rotors with unscaled harmonic vibrations, each in one conformer. The entropy of modes under about 100 cm⁻¹ is damped by Grimme's formula. All the methods share these terms.", "rates": "Transition-state theory from the free reactants over each saddle, with Eckart's tunnelling. That is in series with their meeting, as hard spheres 5 Å across, and with the products' parting, by detailed balance with such a meeting (or for a single product, with its falling apart at kT/h). They're forward rates, in the limit of high pressure, with any complex in a steady state. An error of 10 kJ/mol changes one eightfold at 300 °C. The shared entropies' error can be tenfold too, and isn't in the spread."}, "known_errors": ["Against measurements on small molecules, ωB97M-V missed three of our five marks. Its reaction enthalpies are off by 7 kJ/mol on average (8%) in 27 cases with no transition metal, which passed, and by 20 (24%) in 14 with one, which missed. Its 16 rates of abstraction are off threefold on average, which passed. Its 12 other rates are off twentyfold, and their changes between like cases by 106%, which missed. The worst are its only two of transition metals: Ti(NMe2)4 with NH3 is ten million times too slow, for no known reason, and Fe(CO)4 with H2, which changes spin, 20,000 times too fast. Its 20 activation energies are off by 7 kJ/mol (42%), which missed. In that order CCSD(T), which lacks that Ti case, is off by 6%, 16%, elevenfold, eightfold and 21%. Four more cases have no calculated rate. Nearly all the rates are of silanes and germanes, and none is of Mo, W, Ru, Rh or Ir, nor of an exchange between centres, a silylation, an addition to an oxo or a transfer of O.", "In 47 random cases with a rate, most of them small, a separate search from other random starts gave one over ten times higher in 1 (2%), by 300,000 times, and over ten times lower in 2.", "DFT refines only the potential's lowest saddle for a stage, unless that fails. "], "molecules": {"Co(tmeda)Cl2": {"spin": "quartet", "reacting_bonds": ["Co–Cl 2.21 Å, order 0.85"], "charges_e": ["Co +0.26"], "dipole_D": 8.75, "symmetry_number": 2}, "CH3": {"spin": "doublet", "dipole_D": 0.0, "symmetry_number": 6}, "Co(tmeda)Cl": {"spin": "triplet", "charges_e": ["Co -0.02"], "dipole_D": 9.25, "symmetry_number": 1}, "CH3Cl": {"spin": "singlet", "reacting_bonds": ["C–Cl 1.77 Å, order 0.97"], "charges_e": ["C -0.08"], "dipole_D": 1.95, "symmetry_number": 3}}, "reaction_enthalpy_at_298_K_kJ_mol": {"ωB97M-V": 54.8, "PW6B95-D3(BJ)": 56.9, "PBE0-D3(BJ)": 65.7, "r²SCAN-D4": 70.4, "range": "15.6 kJ/mol, 25% of their mean size", "signs": "agree"}, "of_which_zero_point_kJ_mol": 14.4, "reaction_entropy_at_298_K_J_mol_K": 17.8, "ωB97M-V_reaction_free_energy_at_1_bar_kJ_mol": {"100 °C": 48.4, "200 °C": 47.4, "300 °C": 46.7, "400 °C": 46.2}, "paths": [{"whole_spin": "triplet", "tries": 276, "path": "The lowest that one search found. A lower one may exist.", "another_search": "Those tries were in two searches, and the other's path is 1.8 powers of ten slower at 300 °C in ωB97M-V.", "stages": [{"saddle_between": "the reactants' complex and the products' complex, by descents on the potential, whose saddle is like this one", "imaginary_mode_cm-1": "590i", "enthalpy_over_the_free_reactants_at_298_K_kJ_mol": {"ωB97M-V": 91.4, "PW6B95-D3(BJ)": 80.7, "PBE0-D3(BJ)": 88.7, "r²SCAN-D4": 65.7, "range": "25.7 kJ/mol, 31% of their mean size", "signs": "agree"}, "of_which_zero_point_kJ_mol": 14.1, "entropy_at_298_K_J_mol_K": -159.8, "parting": ["Co–Cl 2.38 Å, order 0.47"], "forming": ["C–Cl 2.01 Å, order 0.60"], "other_bonds_between_the_two": ["Co–C 2.06 Å, order 0.51", "Co–H 1.79 Å, order 0.19"], "charge_on_the_first_reactants_atoms_e": -0.14, "spin_on_them": 2.02, "structure_Å": "Co 0.00 0.00 0.00; C -2.04 -1.89 1.34; H -1.18 -2.29 1.89; H -2.44 -1.03 1.90; H -2.83 -2.67 1.29; N -1.62 -1.46 0.00; C -2.76 -0.85 -0.70; H -2.45 -0.50 -1.69; H -3.60 -1.57 -0.79; H -3.10 0.03 -0.14; C -1.09 -2.60 -0.76; H -0.56 -3.26 -0.07; H -1.91 -3.20 -1.21; C -0.14 -2.14 -1.86; H -0.65 -1.44 -2.53; H 0.17 -3.02 -2.47; N 1.03 -1.44 -1.31; C 1.94 -2.37 -0.62; H 2.80 -1.81 -0.23; H 2.31 -3.15 -1.31; H 1.44 -2.85 0.23; C 1.77 -0.77 -2.39; H 2.16 -1.51 -3.13; H 1.11 -0.05 -2.89; H 2.62 -0.22 -1.96; Cl 1.20 -0.56 1.98; Cl -0.50 1.54 -1.65; C -0.06 0.99 1.81; H -0.92 1.12 1.06; H -0.53 0.87 2.79; H 0.60 1.86 1.78"}], "lowest_complexes_found": [{"what": "the reactants' complex", "enthalpy_over_the_free_reactants_at_298_K_kJ_mol": {"ωB97M-V": -42.0, "PW6B95-D3(BJ)": -52.2, "PBE0-D3(BJ)": -43.6, "r²SCAN-D4": -69.3, "range": "27.3 kJ/mol, 53% of their mean size", "signs": "agree"}, "entropy_at_298_K_J_mol_K": -167.5, "parting": ["Co–Cl 2.22 Å, order 0.87"], "forming": ["C–Cl 2.93 Å, order 0.00"], "other_bonds_between_the_two": ["Co–C 1.99 Å, order 0.88"], "charge_on_the_first_reactants_atoms_e": 0.02, "spin_on_them": 2.33}]}], "rates": {"°C": [100, 200, 300, 400], "log10_rate_constant_cm3_per_molecule_and_s": {"ωB97M-V": [-27.5, -24.7, -22.9, -21.5], "PW6B95-D3(BJ)": [-26.0, -23.5, -21.9, -20.7], "PBE0-D3(BJ)": [-27.1, -24.4, -22.6, -21.3], "r²SCAN-D4": [-24.0, -21.9, -20.6, -19.6], "range": [3.5, 2.8, 2.3, 1.9]}, "ωB97M-V_log10_chance_per_collision": [-18.3, -15.5, -13.7, -12.4], "ωB97M-V_limited_at_300_°C_by": "a saddle", "ωB97M-V_tunnelling_factor_at_the_highest_saddle": [1.3, 1.2, 1.1, 1.1]}, "doubts": ["Some of these results are doubtful; see the notes after them."], "notes_on_the_results": {"doubts": ["A complex mixes spins (⟨S²⟩ is 2.27 in ωB97M-V, for 2), so one determinant describes it poorly, and nothing was projected out."]}, "run_times": ["search over shapes, conformers and spins, with the learned potential OrbMol-v2, 2 runs (26 to 27 atoms): 81 to 89 s each on 16 vCPUs (AMD EPYC).", "ωB97X-D3(BJ) relaxations and vibrations, and single points in four functionals, in PySCF, 2 runs (26 to 27 atoms): 5,452 to 9,839 s each on 16 vCPUs (AMD EPYC).", "search over shapes, conformers and spins, with the learned potential OrbMol-v2, 2 runs (4 to 5 atoms): 13 to 14 s each on 4 vCPUs (AMD EPYC).", "ωB97X-D3(BJ) relaxations and vibrations, and single points in four functionals, in PySCF, 2 runs (4 to 5 atoms): 17 to 38 s each on 4 vCPUs (AMD EPYC).", "search for a reaction's path, with the learned potential OrbMol-v2, 2 runs (31 atoms): 2,039 to 5,266 s each on 16 vCPUs (AMD EPYC).", "ωB97X-D3(BJ) saddle search and vibrations, and single points in four functionals, in PySCF, 2 runs (31 atoms): 7,321 to 12,935 s each on 16 vCPUs (AMD EPYC).", "ωB97X-D3(BJ) relaxation of a complex, its vibrations, and single points in four functionals, in PySCF, 2 runs (31 atoms): 12,283 to 14,694 s each on 16 vCPUs (AMD EPYC)."]}